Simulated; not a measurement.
{"reaction": "OsO4 + H2S → OsO3(OH)(SH)", "what": "Addition in the gas: the H–SH bond of H2S adds across Os=O, with SH going to Os.", "about": "One reaction of two uncharged molecules in the gas. The first is a precursor for atomic layer or chemical vapour deposition, a fragment of one or the product of its earlier exchanges, and the other a co-reactant, etchant, by-product or radical that it may meet. Such reactions run where doses overlap, and are only analogues of those on a surface. The reaction was listed by rule, so the same pair may react faster in another way, and its molecules may never have been made. Each is taken as a monomer, though some, such as BH3 and many of Al's, dimerise. Formulas show which atoms are joined, and no multiple bonds.", "method": {"program": "PySCF 2.15.1, in Gaussian basis sets with density fitting. Elements beyond Kr have scalar-relativistic core potentials, and lighter ones no relativity.", "search": "The learned potential OrbMol-v2 searched each molecule's shapes, conformers and spins. It sought the path from random guesses with the bonds half made, and by drawing the free molecules together, and followed each saddle down on both sides. Isomers of one complex are taken to interconvert freely.", "structures": "The lowest few forms of each molecule and the lowest path's saddles were relaxed in ωB97X-D3(BJ), in def2-TZVP with def2-SVP on C and H. So were that path's intermediates, and the reactants' complex and the deepest one where the potential binds them by over 34 kJ/mol, in one whole spin. That functional also gave the harmonic vibrations (by finite differences), the dipoles, the Mayer bond orders and the Hirshfeld charges, whose free atoms are spherical, spin-restricted Hartree–Fock ones.", "energies": "Single points on those structures in def2-TZVPD, with no counterpoise correction. ωB97M-V is the main method, and each molecule has the spin that is lowest in it. Open shells are unrestricted, and so is a singlet saddle, pair's complex or molecule with a partly filled d shell, where ωB97X-D3(BJ) finds that lower. Those states were tested for stability only in that functional, from which the others start. The d⁰ molecules of Cr, Ru and Os were tested too, unless a doubt says otherwise, but are taken as open shells only where all four functionals prefer that by 8 kJ/mol or more, since exact exchange favours it. Other singlet molecules are restricted and untested. r²SCAN has no exact exchange, and usually puts barriers too low. Spin–orbit coupling is left out, but for the levels of free O, OH and halogen atoms, which are from separate first-order PBE0 runs in our DFT code.", "CCSD(T)": "On restricted Hartree–Fock orbitals with a frozen core, in def2-TZVPP, plus MP2's change on going to def2-QZVPP. It isn't extrapolated to a complete basis. Transition metals' outer s and p shells, and the d shells of Ga to Br and In to I, are correlated in these valence bases with no counterpoise correction, which overbinds their saddles and complexes (by up to 26 kJ/mol, or 39%, in a few tests in MP2).", "thermal_terms": "Ideal gases at 1 bar, of rigid rotors with unscaled harmonic vibrations, each in one conformer. The entropy of modes under about 100 cm⁻¹ is damped by Grimme's formula. All the methods share these terms.", "rates": "Transition-state theory from the free reactants over each saddle, with Eckart's tunnelling. That is in series with their meeting, as hard spheres 5 Å across, and with the products' parting, by detailed balance with such a meeting (or for a single product, with its falling apart at kT/h). They're forward rates, in the limit of high pressure, with any complex in a steady state. An error of 10 kJ/mol changes one eightfold at 300 °C. The shared entropies' error can be tenfold too, and isn't in the spread."}, "known_errors": ["Against measurements on small molecules, ωB97M-V missed three of our five marks. Its reaction enthalpies are off by 7 kJ/mol on average (8%) in 27 cases with no transition metal, which passed, and by 20 (24%) in 14 with one, which missed. Its 16 rates of abstraction are off threefold on average, which passed. Its 12 other rates are off twentyfold, and their changes between like cases by 106%, which missed. The worst are its only two of transition metals: Ti(NMe2)4 with NH3 is ten million times too slow, for no known reason, and Fe(CO)4 with H2, which changes spin, 20,000 times too fast. Its 20 activation energies are off by 7 kJ/mol (42%), which missed. In that order CCSD(T), which lacks that Ti case, is off by 6%, 16%, elevenfold, eightfold and 21%. Four more cases have no calculated rate. Nearly all the rates are of silanes and germanes, and none is of Mo, W, Ru, Rh or Ir, nor of an exchange between centres, a silylation, an addition to an oxo or a transfer of O.", "In 47 random cases with a rate, most of them small, a separate search from other random starts gave one over ten times higher in 1 (2%), by 300,000 times, and over ten times lower in 2.", "DFT refines only the potential's lowest saddle for a stage, unless that fails. "], "molecules": {"OsO4": {"spin": "singlet", "charges_e": ["Os +0.97"], "dipole_D": 0.0, "symmetry_number": 12}, "H2S": {"spin": "singlet", "reacting_bonds": ["H–S 1.34 Å, order 0.99"], "dipole_D": 1.16, "symmetry_number": 2}, "OsO3(OH)(SH)": {"spin": "singlet", "reacting_bonds": ["Os–S 2.32 Å, order 1.07", "H–O 0.97 Å, order 0.95"], "charges_e": ["Os +0.83"], "dipole_D": 2.34, "symmetry_number": 1}}, "the_parted_bond_in_the_product": "H–S 2.58 Å, order 0.00", "reaction_enthalpy_at_298_K_kJ_mol": {"ωB97M-V": 54.0, "PW6B95-D3(BJ)": 46.0, "PBE0-D3(BJ)": 42.3, "r²SCAN-D4": 42.0, "CCSD(T)": 51.5, "range": "12.0 kJ/mol, 25% of their mean size", "signs": "agree"}, "of_which_zero_point_kJ_mol": 15.5, "reaction_entropy_at_298_K_J_mol_K": -132.0, "ωB97M-V_reaction_free_energy_at_1_bar_kJ_mol": {"100 °C": 103.3, "200 °C": 116.3, "300 °C": 129.1, "400 °C": 141.7}, "paths": [{"whole_spin": "singlet", "tries": 192, "path": "The lowest found. A lower one may exist.", "stages": [{"saddle_between": "the reactants' complex and the product, by descents in DFT", "imaginary_mode_cm-1": "1515i", "enthalpy_over_the_free_reactants_at_298_K_kJ_mol": {"ωB97M-V": 122.4, "PW6B95-D3(BJ)": 111.9, "PBE0-D3(BJ)": 99.7, "r²SCAN-D4": 91.4, "CCSD(T)": 112.6, "range": "31.0 kJ/mol, 29% of their mean size", "signs": "agree"}, "of_which_zero_point_kJ_mol": 1.1, "entropy_at_298_K_J_mol_K": -135.9, "parting": ["H–S 1.64 Å, order 0.53"], "forming": ["Os–S 2.68 Å, order 0.57", "H–O 1.21 Å, order 0.44"], "charge_on_the_first_reactants_atoms_e": -0.01, "structure_Å": "Os 0.00 0.00 0.00; O -0.03 1.64 -0.37; O 1.47 -0.71 -0.40; O -0.06 -0.06 1.68; O -1.49 -0.96 -0.27; S -0.46 -0.29 -2.63; H -1.18 0.84 -2.76; H -1.44 -0.92 -1.47"}]}], "rates": {"°C": [100, 200, 300, 400], "log10_rate_constant_cm3_per_molecule_and_s": {"ωB97M-V": [-29.8, -26.4, -24.0, -22.3], "PW6B95-D3(BJ)": [-28.4, -25.2, -23.0, -21.4], "PBE0-D3(BJ)": [-26.7, -23.9, -21.9, -20.5], "r²SCAN-D4": [-25.6, -23.0, -21.2, -19.9], "CCSD(T)": [-28.5, -25.3, -23.1, -21.5], "range": [4.2, 3.4, 2.8, 2.4]}, "ωB97M-V_log10_chance_per_collision": [-20.4, -17.0, -14.7, -13.0], "ωB97M-V_limited_at_300_°C_by": "a saddle", "ωB97M-V_tunnelling_factor_at_the_highest_saddle": [6.2, 2.8, 2.0, 1.6]}, "doubts": ["A single product has to lose its energy in collisions, so at a reactor's low pressure the rate can be far lower, or the product may fall apart in another way."], "run_times": ["search over shapes, conformers and spins, with the learned potential OrbMol-v2, 3 runs (3 to 8 atoms): 6 to 35 s each on 4 vCPUs (AMD EPYC, Intel Xeon).", "ωB97X-D3(BJ) relaxations and vibrations, and single points in four functionals, in PySCF, 4 runs (5 to 8 atoms): 267 to 2,035 s each on 8 vCPUs (AMD EPYC, Intel Xeon).", "ωB97X-D3(BJ) relaxations and vibrations, and single points in four functionals, in PySCF (3 atoms): 7 s on 4 vCPUs (Intel Xeon).", "search for a reaction's path, with the learned potential OrbMol-v2, 2 runs (8 atoms): 157 to 160 s each on 16 vCPUs (AMD EPYC, Intel Xeon).", "ωB97X-D3(BJ) saddle search and vibrations, and single points in four functionals, in PySCF (8 atoms): 1,034 s on 8 vCPUs (AMD EPYC).", "CCSD(T) in a triple-zeta basis, and MP2 in that and a quadruple-zeta one, in PySCF, 2 runs (8 atoms): 989 to 1,585 s each on 16 vCPUs (AMD EPYC, Intel Xeon).", "CCSD(T) in a triple-zeta basis, and MP2 in that and a quadruple-zeta one, in PySCF (5 atoms): 226 s on 8 vCPUs (Intel Xeon).", "CCSD(T) in a triple-zeta basis, and MP2 in that and a quadruple-zeta one, in PySCF (3 atoms): 4 s on 4 vCPUs (AMD EPYC)."]}